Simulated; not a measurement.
{"material": "amorphous Al₅₄Si₂₃Sr₂₃ oxide", "family": "silicate, aluminate and oxynitride glasses", "design": {"Al": 54, "Mg": 0, "Sr": 23, "La": 0, "Y": 0, "Sc": 0, "Ta": 0, "Ti": 0, "nitrogen": 0}, "nominal_atomic_percent": {"Al": 21.6, "Si": 9.2, "Sr": 9.2, "O": 60.0}, "method": "One small cell of this glass, which a learned potential quenched from the melt. r²SCAN in the DFT code relaxed the atoms without spin, in a cell whose volume the potential had set, and HSE06 was run on the result. A gap lies between a cell's highest filled and lowest empty levels at Γ, so tail and defect states count. The formation energy is from the elements' crystals and O₂ and N₂ molecules, with no correction. The quench is many orders of magnitude faster than any real melt's, and the glass has no hydrogen or pores, so a deposited film may be denser or lighter. This composition may crystallise or unmix when it is really melted.", "check_against_measurements": "None of these values has been checked against measurements.", "atoms_in_the_cell": {"Al": 16, "O": 47, "Si": 8, "Sr": 7}, "shows_crystalline_order": false, "formation_energy_ev_per_atom": -3.159, "r2scan_gap_ev": 4.511, "hse06_gap_ev": 5.575, "relaxation": {"converged": true, "steps": 7, "energy_change_ev": -0.105, "largest_force_left_ev_per_angstrom": 0.031}, "structure_from_the_learned_potential": {"cubic_cell_side_angstrom": 10.284, "positions_angstrom": {"Al": [[6.813, 8.549, 1.658], [9.487, 1.625, 1.327], [0.262, 5.133, 6.306], [2.244, 8.541, 1.433], [0.233, 8.295, 5.735], [3.179, 7.474, 9.205], [6.28, 3.411, 8.845], [7.954, 6.92, 7.005], [4.073, 8.994, 3.372], [8.562, 5.022, 8.816], [6.469, 6.751, 9.551], [5.066, 7.573, 6.697], [2.909, 9.194, 6.437], [2.992, 1.21, 3.06], [6.975, 0.76, 10.211], [4.841, 6.44, 1.553]], "O": [[10.001, 4.847, 9.828], [1.762, 4.295, 2.594], [2.122, 3.828, 10.222], [10.106, 9.104, 4.215], [1.667, 1.941, 3.937], [8.145, 0.556, 8.87], [7.728, 4.825, 3.373], [9.834, 1.762, 7.169], [4.459, 6.014, 6.188], [8.059, 3.181, 8.377], [8.99, 8.274, 6.627], [5.898, 2.138, 9.93], [5.786, 8.911, 2.998], [1.22, 9.303, 6.769], [3.653, 8.124, 7.634], [3.539, 7.539, 2.189], [0.319, 3.956, 4.92], [5.162, 3.74, 7.582], [8.45, 8.427, 2.355], [9.862, 2.871, 2.542], [4.658, 6.889, 9.98], [4.328, 0.592, 4.079], [0.685, 7.864, 1.99], [6.358, 7.21, 7.79], [5.492, 9.122, 5.9], [3.21, 8.451, 4.844], [2.811, 9.91, 2.377], [0.788, 6.63, 5.619], [7.752, 1.461, 1.378], [4.141, 4.798, 1.395], [3.446, 3.77, 5.467], [6.531, 9.414, 0.214], [6.846, 4.936, 9.559], [7.155, 6.758, 5.289], [1.117, 4.331, 7.655], [8.882, 5.314, 7.0], [5.339, 6.013, 3.334], [3.712, 0.523, 6.564], [3.458, 2.398, 1.87], [9.987, 1.968, 9.939], [6.417, 1.221, 5.565], [8.374, 6.85, 9.05], [2.244, 8.72, 10.017], [1.917, 6.261, 9.188], [6.101, 4.304, 5.222], [6.625, 6.853, 1.126], [10.211, 0.083, 1.776]], "Si": [[9.964, 9.013, 2.597], [5.035, 0.421, 5.593], [1.25, 4.812, 9.227], [0.806, 3.251, 3.504], [9.093, 1.856, 8.58], [4.73, 4.397, 6.175], [2.859, 3.835, 1.388], [6.604, 5.59, 4.259]], "Sr": [[8.151, 2.937, 5.581], [1.875, 2.186, 6.508], [7.591, 9.265, 4.737], [6.017, 3.119, 1.998], [10.069, 8.95, 8.87], [2.855, 6.049, 4.262], [9.105, 5.898, 1.685]]}}, "structure_relaxed_by_dft": {"cubic_cell_side_angstrom": 10.284, "positions_angstrom": {"Al": [[6.788, 8.579, 1.635], [9.46, 1.612, 1.366], [0.271, 5.133, 6.316], [2.235, 8.549, 1.414], [0.237, 8.286, 5.716], [3.178, 7.482, 9.194], [6.29, 3.434, 8.872], [7.953, 6.921, 6.961], [4.067, 8.982, 3.364], [8.561, 5.051, 8.827], [6.47, 6.789, 9.541], [5.065, 7.564, 6.68], [2.902, 9.18, 6.424], [2.986, 1.196, 3.084], [6.946, 0.757, 10.218], [4.829, 6.443, 1.538]], "O": [[10.005, 4.882, 9.832], [1.749, 4.254, 2.627], [2.097, 3.818, 10.244], [10.094, 9.09, 4.197], [1.675, 1.92, 3.992], [8.149, 0.592, 8.908], [7.722, 4.869, 3.262], [9.874, 1.75, 7.241], [4.491, 6.007, 6.141], [8.075, 3.203, 8.395], [8.996, 8.274, 6.617], [5.904, 2.165, 9.957], [5.783, 8.934, 2.987], [1.216, 9.304, 6.752], [3.652, 8.106, 7.609], [3.529, 7.545, 2.166], [0.308, 3.929, 4.956], [5.271, 3.748, 7.527], [8.438, 8.465, 2.322], [9.846, 2.805, 2.619], [4.657, 6.882, 9.966], [4.339, 0.579, 4.078], [0.673, 7.864, 1.974], [6.368, 7.171, 7.757], [5.501, 9.103, 5.876], [3.198, 8.434, 4.833], [2.784, 9.9, 2.396], [0.799, 6.618, 5.611], [7.725, 1.403, 1.422], [4.113, 4.795, 1.414], [3.486, 3.752, 5.468], [6.491, 9.404, 0.176], [6.863, 4.959, 9.579], [7.199, 6.739, 5.233], [1.121, 4.329, 7.668], [8.885, 5.327, 7.01], [5.336, 6.039, 3.318], [3.719, 0.507, 6.554], [3.447, 2.387, 1.887], [9.965, 2.021, 10.002], [6.426, 1.203, 5.562], [8.373, 6.881, 9.074], [2.229, 8.723, 9.997], [1.938, 6.25, 9.192], [6.122, 4.289, 5.137], [6.61, 6.878, 1.121], [10.222, 0.083, 1.773]], "Si": [[9.964, 9.011, 2.582], [5.044, 0.396, 5.592], [1.249, 4.818, 9.239], [0.797, 3.217, 3.552], [9.107, 1.881, 8.634], [4.779, 4.399, 6.137], [2.842, 3.818, 1.405], [6.619, 5.594, 4.197]], "Sr": [[8.116, 2.919, 5.734], [1.924, 2.194, 6.567], [7.581, 9.242, 4.701], [6.013, 3.087, 2.061], [10.04, 8.993, 8.845], [2.877, 6.035, 4.251], [9.033, 6.007, 1.608]]}}, "run_times": ["a learned potential's quench at 7 K/ps in LAMMPS, 4 melts to a run, 4 runs (397 to 400 atoms): 3,389 to 3,742 s each on 4 vCPUs (AMD EPYC).", "a learned potential's quench of 6 small cells in LAMMPS (80 atoms): 233 s on 4 vCPUs (AMD EPYC).", "r²SCAN relaxation, 6 runs (78 to 83 atoms): 24 to 81 s each on 16 vCPUs (AMD EPYC, Intel Xeon).", "r²SCAN single point, 6 runs (78 to 83 atoms): 7 to 11 s each on 16 vCPUs (AMD EPYC, Intel Xeon).", "HSE06 single point, 6 runs (78 to 83 atoms): 14 to 24 s each on 16 vCPUs (AMD EPYC, Intel Xeon)."]}